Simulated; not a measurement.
{"material": "Pmmn CuTe(001) on P2₁/c As₂Se₃(010)", "family": "metals on semiconductors and insulators", "design": {"substrate": "As2Se3", "film": "CuTe", "fit": 1}, "method": "One abrupt interface between two stoichiometric slabs in vacuum, at 0 K, with the film strained to the substrate. Each crystal was relaxed beforehand in r²SCAN+rVV10 in VASP. The learned potential PET-MAD ranked its faces and endings, and with D3 chose the arrangement, and but for a ferromagnet set the film's thinning and inner displacements and each slab's far face, which DFT holds as they are. r²SCAN+rVV10 in our DFT code (PAW, 480 eV, dipole correction) relaxed up to 6 Å on each side of the interface, and the same atoms of each slab alone, for up to three pairs of endings. The values are those of the pair with the highest work of separation less what its two cuts cost in the potential. Band edges are those of the unstrained bulk crystals in HSE06, plus any spin–orbit shift from r²SCAN in VASP, lined up by the atoms' potentials in each slab's middle, and followed to the interface along any field there.", "check_against_measurements": {"summary": "The barriers were compared with published measurements on 249 pairs, whatever face was measured and with a pair's two barriers related by its measured gap, and were 0.45 eV off for electrons and 0.53 for holes (root mean square), with the largest misses on wide gaps. Their differences between two substrates under one metal beat predicting none, though for electrons only narrowly without the gaps of over 5 eV, but those between two metals on one substrate didn't: they were 0.44 eV off against 0.38, though 70% of those measured at 0.2 eV or more had the right sign. The works were compared with those of 62 pairs, mostly from liquid drops on ceramics or glass and then raised by 28% (the median by which the solid metals' calculated surface energies exceed their liquids' measured surface tensions), and were 0.76 J/m² too high on average, most of all on nitrides, SiC and diamond, and their differences were worse than predicting none (1.04 against 0.54 J/m²). The dipole is unchecked. Where two metals' barriers were calculated to differ by 0.65 eV or more, the measured difference was typically a third of that, so a ranking of metals is the calculation's, and may not hold in real contacts. The 25 electron barriers that were calculated at 0.6 eV or less, with 1.5 eV or more for holes, were 0.5 eV too low on average. About a fifth of the library was added after this comparison: most of its magnets, ordered alloys and semimetals, every crystal of over 24 atoms, and those with Pr, Nd or a noble gas. Eleven electron barriers with those metals, seven of them Cr's, were then 0.77 eV off, or 0.43 without Cr on BN, which was 2.2 eV too low. Three more were stopped unfinished.", "properties": {"electron barrier": {"bar": "missed, with an error in a change of substrate of 0.63 eV, against a bar of 0.40 and 1.31 for predicting no change", "least_change_taken_as_resolved": "0.65 eV"}, "hole barrier": {"bar": "missed, with an error in a change of substrate of 0.80 eV, against a bar of 0.40 and 1.71 for predicting no change", "least_change_taken_as_resolved": "0.8 eV"}}, "failed": {"a barrier's change between two metals on one substrate": "an error of 0.44 eV, against a bar of 0.40 and 0.38 for predicting no change", "work of separation": "an error in a change of 1.04 J/m², against a bar of 0.45 and 0.54 for predicting no change"}}, "warnings": ["Nothing tests whether the two crystals would react, or whether this interface could be grown. Other faces, endings or oxygen contents can give very different values."], "caution": "Some of these results are doubtful; see the notes after them.", "substrate": {"formula": "As2Se3", "space_group": "P2_1/c", "lattice_lengths_A": [4.306, 9.982, 12.828], "face": "(010)", "cells_in_the_ending": 1, "outer_planes_before_relaxing": "Se₂, As₂Se at 1.0 Å, As₂Se at 2.2 Å, Se₂ at 3.0 Å", "hse06_gap_eV": 1.96, "spin_orbit_coupling_included": true, "bare_ionisation_energy_eV": 5.66, "bare_electron_affinity_eV": 3.69}, "film": {"formula": "CuTe", "space_group": "Pmmn", "lattice_lengths_A": [3.195, 3.984, 7.101], "face": "(001)", "cells_in_the_ending": 1, "outer_planes_before_relaxing": "Te, Cu at 1.7 Å, Cu at 2.2 Å", "bare_work_function_eV": 4.72}, "fit": "8 cells of CuTe(001) on 2 of As₂Se₃(010), with [1-20] along [100], in 104.4 Å² and 164 atoms; the film is strained by +3.0% and −0.5% in the plane and −1.7% along its normal", "values": {"electron_barrier_eV": 1.21, "hole_barrier_eV": 0.76, "work_of_separation_J_per_m2": 0.27, "shortest_distance_across_A": 3.45, "interface_dipole_eV": -0.19}, "standard_errors": {}, "definitions": {"electron_barrier_eV": "The substrate's conduction edge less the Fermi level.", "hole_barrier_eV": "The Fermi level less the substrate's valence edge.", "work_of_separation_J_per_m2": "The energy to part the interface into two relaxed slabs, with the film still strained.", "shortest_distance_across_A": "The shortest distance between an atom of the substrate and one of the film.", "interface_dipole_eV": "How far joining raises the film's levels against the substrate's, from where a common vacuum level puts them."}, "search": ["the learned potential PET-MAD, with D3's dispersion, relaxed 32 placings, and has a work of separation of 0.28 J/m² for this one", "As₂Se₃ ends, before relaxing and in one cell of its face, in Se₂, As₂Se at 1.0 Å, As₂Se at 2.2 Å, Se₂ at 3.0 Å", "CuTe ends, before relaxing and in one cell of its face, in Te, Cu at 1.7 Å, Cu at 2.2 Å"], "other_endings": [], "bonding": "shortest distance across 3.45 Å (Te–Se, the film's atom first); contacts within 1.17 times their covalent radii and 0.7 Å of both atoms' shortest: none", "structure": {"cell_A": [[-8.613, 0.0, 0.0], [-4.197, -12.122, 0.0], [0.0, 0.0, 50.4]], "symbols": "Se Se As As Se Se As As Se Se Se Se As As Se Se As As Se Se Se Se As As Se Se As As Se Se Se Se As As Se Se As As Se Se Se Se As As Se Se As As Se Se Se Se As As Se Se As As Se Se Se Se As As Se Se As As Se Se Se Se As As Se Se As As Se Se Se Se As As Se Se As As Se Se Se Se As As Se Se As As Se Se Te Cu Cu Te Te Cu Cu Te Te Cu Cu Te Te Cu Cu Te Te Cu Cu Te Te Cu Cu Te Te Cu Cu Te Te Cu Cu Te Te Cu Cu Te Te Cu Cu Te Te Cu Cu Te Te Cu Cu Te Te Cu Cu Te Te Cu Cu Te Te Cu Cu Te Te Cu Cu Te", "substrate_atoms": 100, "positions_from_the_learned_potential_A": [[-6.19, -1.75, 6.88], [-6.12, -7.16, 7.03], [-4.65, -0.07, 7.73], [-4.56, -8.83, 7.87], [-8.17, -4.48, 7.92], [-5.97, -10.55, 8.86], [-6.76, -2.78, 8.96], [-6.76, -6.1, 9.08], [-8.33, -1.12, 9.78], [-8.29, -7.8, 9.96], [-4.38, -4.2, 11.86], [-4.33, -10.94, 12.15], [-5.89, -5.93, 12.71], [-5.9, -9.26, 12.93], [-6.7, -1.47, 12.97], [-4.49, -7.53, 13.93], [-8.1, -3.2, 13.98], [-7.99, -11.99, 14.2], [-6.53, -4.88, 14.76], [-6.48, -10.26, 15.05], [-6.33, -1.86, 16.85], [-6.28, -7.25, 17.14], [-4.82, -0.13, 17.7], [-4.71, -8.92, 17.92], [-8.32, -4.59, 17.96], [-6.11, -10.65, 18.92], [-6.91, -2.86, 18.97], [-6.92, -6.2, 19.19], [-8.48, -1.18, 19.75], [-8.43, -7.92, 20.04], [-4.38, -4.2, 21.84], [-4.33, -10.94, 22.13], [-5.89, -5.93, 22.69], [-5.9, -9.26, 22.91], [-6.7, -1.47, 22.95], [-4.49, -7.53, 23.91], [-8.1, -3.2, 23.96], [-7.99, -11.99, 24.18], [-6.53, -4.88, 24.74], [-6.48, -10.26, 25.03], [-6.07, -1.86, 26.93], [-6.08, -7.15, 27.13], [-4.59, -0.08, 27.71], [-4.52, -8.85, 27.85], [-8.12, -4.52, 28.17], [-5.9, -10.61, 28.85], [-6.66, -2.79, 29.08], [-6.7, -6.21, 29.25], [-8.19, -1.05, 29.78], [-8.24, -7.96, 29.96], [-1.88, -1.75, 6.88], [-10.43, -7.16, 7.03], [-0.34, -0.07, 7.73], [-8.87, -8.83, 7.87], [-3.87, -4.48, 7.92], [-10.28, -10.55, 8.86], [-2.45, -2.78, 8.96], [-2.45, -6.1, 9.08], [-4.03, -1.12, 9.78], [-3.98, -7.8, 9.96], [-8.69, -4.2, 11.86], [-8.63, -10.94, 12.15], [-10.19, -5.93, 12.71], [-10.2, -9.26, 12.93], [-2.39, -1.47, 12.97], [-8.8, -7.53, 13.93], [-3.8, -3.2, 13.98], [-12.29, -11.99, 14.2], [-2.23, -4.88, 14.76], [-10.78, -10.26, 15.05], [-2.02, -1.86, 16.85], [-10.58, -7.25, 17.14], [-0.52, -0.13, 17.7], [-9.01, -8.92, 17.92], [-4.01, -4.59, 17.96], [-10.42, -10.65, 18.92], [-2.61, -2.86, 18.97], [-2.62, -6.2, 19.19], [-4.18, -1.18, 19.75], [-4.12, -7.92, 20.04], [-8.69, -4.2, 21.84], [-8.63, -10.94, 22.13], [-10.19, -5.93, 22.69], [-10.2, -9.26, 22.91], [-2.39, -1.47, 22.95], [-8.8, -7.53, 23.91], [-3.8, -3.2, 23.96], [-12.29, -11.99, 24.18], [-2.23, -4.88, 24.74], [-10.78, -10.26, 25.03], [-1.82, -1.86, 26.97], [-10.41, -7.15, 27.15], [-0.29, -0.1, 27.7], [-8.83, -8.85, 27.82], [-3.8, -4.51, 28.22], [-10.23, -10.58, 28.84], [-2.38, -2.76, 29.14], [-2.38, -6.21, 29.29], [-3.95, -1.03, 29.82], [-3.97, -7.93, 29.99], [-3.11, -0.22, 43.52], [-4.99, -0.98, 41.88], [-7.86, -10.82, 41.37], [-9.73, -11.58, 39.74], [-3.13, -0.21, 36.73], [-5.02, -0.93, 35.09], [-7.87, -10.83, 34.55], [-9.75, -11.6, 32.92], [-6.87, -1.73, 43.52], [-8.74, -2.49, 41.88], [-7.41, -0.21, 41.37], [-0.68, -0.97, 39.74], [-6.88, -1.73, 36.71], [-8.75, -2.52, 35.08], [-7.45, -0.21, 34.57], [-0.75, -0.96, 32.99], [-2.01, -3.25, 43.52], [-3.89, -4.01, 41.88], [-2.56, -1.73, 41.37], [-4.43, -2.49, 39.74], [-2.01, -3.26, 36.72], [-3.89, -4.01, 35.08], [-2.6, -1.73, 34.62], [-4.45, -2.51, 32.96], [-5.76, -4.77, 43.52], [-7.64, -5.52, 41.88], [-6.31, -3.24, 41.37], [-8.19, -4.0, 39.74], [-5.76, -4.76, 36.72], [-7.64, -5.47, 35.07], [-6.33, -3.24, 34.57], [-8.2, -3.99, 32.89], [-9.52, -6.28, 43.52], [-2.78, -7.04, 41.88], [-10.06, -4.76, 41.37], [-3.33, -5.52, 39.74], [-9.5, -6.27, 36.71], [-2.76, -7.05, 35.07], [-10.07, -4.76, 34.55], [-3.32, -5.53, 32.92], [-4.66, -7.8, 43.52], [-6.54, -8.55, 41.88], [-5.21, -6.27, 41.37], [-7.08, -7.03, 39.74], [-4.63, -7.8, 36.71], [-6.49, -8.64, 35.1], [-5.18, -6.28, 34.6], [-7.04, -7.03, 32.98], [-8.41, -9.31, 43.52], [-10.29, -10.07, 41.88], [-8.96, -7.79, 41.37], [-10.84, -8.55, 39.74], [-8.4, -9.31, 36.73], [-10.27, -10.1, 35.1], [-8.92, -7.8, 34.59], [-10.78, -8.58, 32.95], [-12.17, -10.83, 43.52], [-5.43, -11.58, 41.88], [-4.1, -9.3, 41.37], [-5.98, -10.06, 39.74], [-12.16, -10.82, 36.73], [-5.46, -11.51, 35.11], [-4.08, -9.32, 34.55], [-5.98, -10.06, 32.9]], "relaxed_positions_A": [[-6.19, -1.75, 6.88], [-6.12, -7.16, 7.03], [-4.65, -0.07, 7.73], [-4.56, -8.83, 7.87], [-8.17, -4.48, 7.92], [-5.97, -10.55, 8.86], [-6.76, -2.78, 8.96], [-6.76, -6.1, 9.08], [-8.33, -1.12, 9.78], [-8.29, -7.8, 9.96], [-4.38, -4.2, 11.86], [-4.33, -10.94, 12.15], [-5.89, -5.93, 12.71], [-5.9, -9.26, 12.93], [-6.7, -1.47, 12.97], [-4.49, -7.53, 13.93], [-8.1, -3.2, 13.98], [-7.99, -11.99, 14.2], [-6.53, -4.88, 14.76], [-6.48, -10.26, 15.05], [-6.33, -1.86, 16.85], [-6.28, -7.25, 17.14], [-4.82, -0.13, 17.7], [-4.71, -8.92, 17.92], [-8.32, -4.59, 17.96], [-6.11, -10.65, 18.92], [-6.91, -2.86, 18.97], [-6.92, -6.2, 19.19], [-8.48, -1.18, 19.75], [-8.43, -7.92, 20.04], [-4.38, -4.2, 21.84], [-4.33, -10.94, 22.13], [-5.89, -5.93, 22.69], [-5.9, -9.26, 22.91], [-6.7, -1.47, 22.95], [-4.49, -7.53, 23.91], [-8.1, -3.2, 23.96], [-7.99, -11.99, 24.18], [-6.53, -4.88, 24.74], [-6.48, -10.26, 25.03], [-6.07, -1.91, 26.91], [-6.1, -7.16, 27.11], [-4.62, -0.11, 27.66], [-4.53, -8.87, 27.79], [-8.13, -4.55, 28.11], [-5.91, -10.62, 28.81], [-6.69, -2.82, 29.06], [-6.73, -6.24, 29.24], [-8.21, -1.06, 29.73], [-8.26, -8.01, 29.93], [-1.88, -1.75, 6.88], [-10.43, -7.16, 7.03], [-0.34, -0.07, 7.73], [-8.87, -8.83, 7.87], [-3.87, -4.48, 7.92], [-10.28, -10.55, 8.86], [-2.45, -2.78, 8.96], [-2.45, -6.1, 9.08], [-4.03, -1.12, 9.78], [-3.98, -7.8, 9.96], [-8.69, -4.2, 11.86], [-8.63, -10.94, 12.15], [-10.19, -5.93, 12.71], [-10.2, -9.26, 12.93], [-2.39, -1.47, 12.97], [-8.8, -7.53, 13.93], [-3.8, -3.2, 13.98], [-12.29, -11.99, 14.2], [-2.23, -4.88, 14.76], [-10.78, -10.26, 15.05], [-2.02, -1.86, 16.85], [-10.58, -7.25, 17.14], [-0.52, -0.13, 17.7], [-9.01, -8.92, 17.92], [-4.01, -4.59, 17.96], [-10.42, -10.65, 18.92], [-2.61, -2.86, 18.97], [-2.62, -6.2, 19.19], [-4.18, -1.18, 19.75], [-4.12, -7.92, 20.04], [-8.69, -4.2, 21.84], [-8.63, -10.94, 22.13], [-10.19, -5.93, 22.69], [-10.2, -9.26, 22.91], [-2.39, -1.47, 22.95], [-8.8, -7.53, 23.91], [-3.8, -3.2, 23.96], [-12.29, -11.99, 24.18], [-2.23, -4.88, 24.74], [-10.78, -10.26, 25.03], [-1.81, -1.91, 26.94], [-10.41, -7.16, 27.13], [-0.32, -0.12, 27.64], [-8.85, -8.88, 27.77], [-3.81, -4.54, 28.15], [-10.23, -10.61, 28.81], [-2.41, -2.8, 29.11], [-2.42, -6.24, 29.26], [-3.95, -1.04, 29.77], [-3.98, -7.98, 29.94], [-3.12, -0.22, 43.85], [-4.99, -0.98, 42.21], [-7.86, -10.82, 41.7], [-9.74, -11.58, 40.07], [-3.13, -0.21, 36.78], [-5.03, -0.9, 35.13], [-7.87, -10.83, 34.55], [-9.77, -11.6, 32.92], [-6.87, -1.74, 43.85], [-8.75, -2.49, 42.21], [-7.42, -0.21, 41.7], [-0.68, -0.97, 40.07], [-6.89, -1.73, 36.76], [-8.76, -2.52, 35.12], [-7.46, -0.2, 34.59], [-0.76, -0.96, 33.0], [-2.01, -3.25, 43.85], [-3.89, -4.01, 42.21], [-2.56, -1.73, 41.7], [-4.44, -2.49, 40.07], [-2.02, -3.26, 36.76], [-3.89, -4.01, 35.11], [-2.61, -1.72, 34.64], [-4.45, -2.5, 32.97], [-5.77, -4.77, 43.85], [-7.64, -5.52, 42.21], [-6.31, -3.24, 41.7], [-8.19, -4.0, 40.07], [-5.76, -4.76, 36.75], [-7.65, -5.46, 35.1], [-6.33, -3.22, 34.59], [-8.2, -3.99, 32.91], [-9.52, -6.28, 43.85], [-2.79, -7.04, 42.21], [-10.07, -4.76, 41.7], [-3.33, -5.52, 40.07], [-9.5, -6.27, 36.74], [-2.75, -7.06, 35.1], [-10.07, -4.76, 34.57], [-3.33, -5.53, 32.94], [-4.66, -7.8, 43.85], [-6.54, -8.55, 42.21], [-5.21, -6.27, 41.7], [-7.09, -7.03, 40.07], [-4.63, -7.8, 36.75], [-6.48, -8.67, 35.13], [-5.18, -6.29, 34.62], [-7.04, -7.03, 33.0], [-8.42, -9.31, 43.85], [-10.29, -10.07, 42.21], [-8.96, -7.79, 41.7], [-10.84, -8.55, 40.07], [-8.4, -9.31, 36.77], [-10.27, -10.11, 35.13], [-8.91, -7.82, 34.62], [-10.77, -8.57, 32.97], [-12.17, -10.83, 43.85], [-5.44, -11.58, 42.21], [-4.11, -9.3, 41.7], [-5.98, -10.06, 40.07], [-12.16, -10.82, 36.78], [-5.47, -11.49, 35.14], [-4.07, -9.33, 34.57], [-5.97, -10.06, 32.91]], "largest_force_eV_per_A": 0.015}, "notes_on_the_results": {"known_limit": "Against measurements of liquid metals on crystals with a gap, this method's works of separation did worse than predicting no change. They are those of ideal, clean faces, and can be many times the measured ones, above all on diamond, SiC and nitrides. "}, "run_times": ["structure search with the learned potential PET-MAD and D3 (164 atoms): 268 s on 16 vCPUs (AMD EPYC).", "r²SCAN+rVV10 potentials and edges of a bulk crystal in our DFT code (20 atoms): 7 s on 16 vCPUs (AMD EPYC).", "HSE06 band edges of a bulk crystal in our DFT code (20 atoms): 35 s on 16 vCPUs (AMD EPYC).", "r²SCAN+rVV10 relaxation of a slab in our DFT code, 3 runs (64 to 164 atoms): 135 to 748 s each on 16 vCPUs (AMD EPYC).", "r²SCAN+rVV10 single point of a slab in our DFT code (164 atoms): 513 s on 60 vCPUs (AMD EPYC).", "r²SCAN+rVV10 single point of a slab in our DFT code, 2 runs (64 to 100 atoms): 40 to 504 s each on 16 vCPUs (AMD EPYC, Intel Xeon)."]}